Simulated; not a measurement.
{"series": "Adsorption of AcOH on α-Al₂O₃(0001)", "what_changes": "how the surface is ended", "about": "These values are gathered from the members' own records, and the series may have further members that aren't given here. A pair of members is compared in the methods that have both. The methods disagree on it if two put it in opposite orders, each by more than any stated margin, and it's otherwise too close to tell if one is within that margin. Signs are counted likewise. A percentage is null where the mean size is within the margin. Agreement between methods doesn't show that they're right.", "quantities": [{"quantity": "adsorption energy, in eV", "methods_and_checks": ["Plane-wave PAW DFT, with one adsorbate in a periodic slab's cell. A learned potential proposed the poses, r²SCAN+rVV10 relaxed the best, and the other functionals took its lowest structure, which they relaxed again on metals and left as it was elsewhere, so another form may be lower in them. Each value is for the lowest structure found in which the adsorbate stays whole, counted from the clean slab and the free adsorbate, and is negative for binding. A member that reacted in every start, or in effect in its lowest structure, is missing. Reactions weren't searched for and no barrier was calculated, so a member with no remark on a lower product may be only metastable too. Members can also differ in their cell, as each one's coverage shows, and unlike surfaces in their slab's thickness and in how fully they're ended."], "members": [{"member": "bare α-Al₂O₃(0001)", "note": "0.7 per nm²; O bonded to the surface's Al at 1.87 Å; the search also met a lower product of a reaction, at -2.42 eV in r²SCAN+rVV10", "r²SCAN+rVV10": -1.71, "rev-vdW-DF2": -1.51, "RPBE-D3": -1.43, "HSE06-D3": -1.73, "ωB97M-V": -1.69}, {"member": "chlorinated α-Al₂O₃(0001), with 5.1 terminal Cl and 5.1 bridging OH per nm²", "note": "0.7 per nm²; O bonded to the surface's Al at 2.01 Å, hydrogen-bonded, reaching below the outermost atoms; its class is unchecked against measurements", "r²SCAN+rVV10": -1.17, "rev-vdW-DF2": -1.01, "RPBE-D3": -0.76, "HSE06-D3": -1.09, "ωB97M-V": -1.15}, {"member": "fluorinated α-Al₂O₃(0001), with 15.3 bridging F per nm²", "note": "0.7 per nm²; no bond to the surface; its class is unchecked against measurements", "r²SCAN+rVV10": -0.32, "rev-vdW-DF2": -0.25, "RPBE-D3": -0.26, "HSE06-D3": -0.31, "ωB97M-V": -0.31}, {"member": "fluorinated α-Al₂O₃(0001), with 5.1 terminal F and 5.1 bridging F per nm²", "note": "0.7 per nm²; O bonded to the surface's Al at 1.85 Å, hydrogen-bonded, with 1 Al–F bond of the slab opened; its class is unchecked against measurements", "r²SCAN+rVV10": -1.93, "rev-vdW-DF2": -1.67, "RPBE-D3": -1.45, "HSE06-D3": -1.8, "ωB97M-V": -1.88}, {"member": "hydroxylated α-Al₂O₃(0001), with 15.3 bridging OH per nm²", "note": "0.7 per nm²; hydrogen-bonded; its class is unchecked against measurements", "r²SCAN+rVV10": -1.03, "rev-vdW-DF2": -0.97, "RPBE-D3": -0.93, "HSE06-D3": -1.02, "ωB97M-V": -0.95}, {"member": "hydroxylated α-Al₂O₃(0001), with 5.1 terminal OH and 5.1 bridging OH per nm²", "note": "0.7 per nm²; O bonded to the surface's Al at 1.92 Å, hydrogen-bonded, with 1 O–H bond of the slab opened; its class is unchecked against measurements", "r²SCAN+rVV10": -1.54, "rev-vdW-DF2": -1.35, "RPBE-D3": -1.16, "HSE06-D3": -1.41, "ωB97M-V": -1.42}], "agreement": {"margin": 0.05, "all methods": {"on_each_member's_sign": {"agree": 6, "disagree": 0}, "on_each_pair's_order": {"agree": 13, "disagree": 1, "too_close_to_tell": 1}}, "rev-vdW-DF2 against r²SCAN+rVV10": {"on_each_member's_sign": {"agree": 6, "disagree": 0}, "on_each_pair's_order": {"agree": 14, "disagree": 0, "too_close_to_tell": 1}, "mean_difference": 0.157, "mean_absolute_difference_as_percent_of_the_mean_size": 12.2, "mean_absolute_difference_in_changes_between_members_as_percent_of_their_mean_size": 13.6}, "RPBE-D3 against r²SCAN+rVV10": {"on_each_member's_sign": {"agree": 6, "disagree": 0}, "on_each_pair's_order": {"agree": 13, "disagree": 1, "too_close_to_tell": 1}, "mean_difference": 0.285, "mean_absolute_difference_as_percent_of_the_mean_size": 22.2, "mean_absolute_difference_in_changes_between_members_as_percent_of_their_mean_size": 29.9}, "HSE06-D3 against r²SCAN+rVV10": {"on_each_member's_sign": {"agree": 6, "disagree": 0}, "on_each_pair's_order": {"agree": 15, "disagree": 0}, "mean_difference": 0.0567, "mean_absolute_difference_as_percent_of_the_mean_size": 4.9, "mean_absolute_difference_in_changes_between_members_as_percent_of_their_mean_size": 11.3}, "ωB97M-V against r²SCAN+rVV10": {"on_each_member's_sign": {"agree": 6, "disagree": 0}, "on_each_pair's_order": {"agree": 15, "disagree": 0}, "mean_difference": 0.05, "mean_absolute_difference_as_percent_of_the_mean_size": 3.9, "mean_absolute_difference_in_changes_between_members_as_percent_of_their_mean_size": 7.3}}}]}